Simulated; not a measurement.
{"material": "Ia-3 Gd₂O₃(110) on R3m Sb₂TeSe₂(0001)", "family": "junctions of semiconductors and insulators", "design": {"substrate": "Sb2TeSe2", "film": "Gd2O3", "fit": 1}, "method": "One abrupt interface between two stoichiometric slabs in vacuum, at 0 K, with the film strained to the substrate. Indices are on the axes of each space group's standard setting. Each crystal was relaxed beforehand in r²SCAN+rVV10 in VASP. The learned potential PET-MAD ranked its faces and endings, and with D3 chose the arrangement, and but for magnetic metals and some other magnets set the film's thinning and inner displacements and each slab's far face, which DFT holds as they are. r²SCAN+rVV10 in our DFT code (PAW, 480 eV, dipole correction) relaxed up to 6 Å on each side of the interface, and the same atoms of each slab alone, for up to three pairs of endings. The values are those of the pair with the highest work of separation less the cost of its two cuts, which is the potential's less what the bare slabs gain in DFT. Band edges are those of the unstrained bulk crystals in HSE06, plus any spin–orbit shift, lined up by the atoms' potentials in each slab's middle, and followed to the interface along any field there. The spin–orbit shifts of Sb₂TeSe₂ are HSE06's own, on that build. They're how far the whole zone's edges move, against the mean potential, when the coupling is turned on. The spin–orbit shifts of Gd₂O₃ are from r²SCAN in VASP. A bare slab's levels follow its field only until a band edge reaches the Fermi level, but the dipole follows it all the way, as the joined cell's levels do.", "check_against_measurements": {"summary": "The valence offsets were compared with published measurements on 103 pairs, whatever face was measured, and the conduction offsets on 40, many of them derived from measured gaps. They were 0.91 and 0.93 eV off (root mean square). Half of the valence offsets were within 0.38 eV, but 19 missed by over 1 eV, and the worst by 3.9 eV. Sorted afterwards, those with a face that is said to be made neutral by a partly filled plane, or with a warning of a field, did no better than predicting no change, and those with a gap of over 6 eV were about 1.2 eV off. The work and the dipole are unchecked. About a fifth of the library was added after this comparison: most of its magnets, ordered alloys and semimetals, every crystal of over 24 atoms, and those with Pr, Nd or a noble gas.", "properties": {"valence offset": {"bar": "missed, with a mean error in a change of 0.92 eV, against a bar of 0.35 and 1.76 for predicting no change", "least_change_taken_as_resolved": "0.95 eV"}, "conduction offset": {"bar": "missed, with a mean error in a change of 0.70 eV, against a bar of 0.35 and 1.42 for predicting no change", "least_change_taken_as_resolved": "0.95 eV"}}}, "known_limit": "Where our DFT code holds a lanthanide's 4f shell in the core, it uses pslibrary's PAW files with an added f projector. That projector was set by agreement with VASP, so a repeat in VASP isn't wholly independent. Our DFT code often warns that a k-mesh, which is shifted off Γ, lacks the crystal's symmetry. For 107 bulk crystals with that warning, the HSE06 gaps were within 0.1 eV of VASP's. Its effect on the slabs is untested.", "warnings": ["The 4f electrons of Gd are held in the core, as for a trivalent atom, by pslibrary's PAW files with an added f projector that was set by agreement with VASP.", "Only those faces of Gd₂O₃ that have small cells were tried, so it may have one of lower energy.", "Nothing tests how far the two crystals would react in time, or whether this interface could be grown. Other faces, endings or oxygen contents can give very different values."], "caution": "Some of these results are doubtful; see the notes after them.", "substrate": {"formula": "Sb2TeSe2", "space_group": "R3m", "lattice_lengths_A": [4.113, 4.113, 29.757], "face": "(0001)", "cells_in_the_ending": 1, "outer_planes_before_relaxing": "Te, Sb at 1.8 Å", "on_the_relaxed_bare_face": "each element's outermost atom lies at a depth of 0.0 Å for Te, 1.8 Å for Sb and 3.6 Å for Se", "hse06_gap_eV": 0.33, "r2scan_rvv10_gap_without_spin_orbit_coupling_eV": 0.57, "spin_orbit_coupling_included": true, "bare_ionisation_energy_eV": null, "bare_electron_affinity_eV": null}, "film": {"formula": "Gd2O3", "space_group": "Ia-3", "lattice_lengths_A": [10.717, 10.717, 10.717], "face": "(110)", "cells_in_the_ending": 1, "outer_planes_before_relaxing": "Gd₃O₃, GdO₃ at 0.4 Å, GdO₃ at 1.9 Å, Gd₃O₂ at 2.2 Å", "on_the_relaxed_bare_face": "each element's outermost atom lies at a depth of 0.0 Å for O and 0.0 Å for Gd", "note": "The lattice lengths are the unstrained crystal's, and the bare levels the strained film's.", "hse06_gap_eV": 5.39, "r2scan_rvv10_gap_without_spin_orbit_coupling_eV": 4.34, "spin_orbit_coupling_included": true, "bare_ionisation_energy_eV": 5.72, "bare_electron_affinity_eV": 0.33}, "fit": "2 cells of Gd₂O₃(110) on 11 of Sb₂TeSe₂(0001), with [001] along [41-50], in 161.2 Å² and 365 atoms; the film is strained by +2.9% and −3.5% in the plane and +0.3% along its normal", "values": {"valence_offset_eV": -1.24, "conduction_offset_eV": 3.82, "work_of_separation_J_per_m2": 0.44, "shortest_distance_across_A": 2.6, "interface_dipole_eV": -0.47, "alignment": "straddling (type I), with the lower conduction edge in Sb₂TeSe₂ and the higher valence edge in Sb₂TeSe₂"}, "standard_errors": {"valence_offset_eV": 0.23, "conduction_offset_eV": 0.23, "interface_dipole_eV": 0.15, "shortest_distance_across_A": 0.24}, "definitions": {"valence_offset_eV": "The film's valence edge less the substrate's.", "conduction_offset_eV": "The film's conduction edge less the substrate's.", "work_of_separation_J_per_m2": "The energy to part the interface into two relaxed slabs, with the film still strained.", "shortest_distance_across_A": "The shortest distance between an atom of the substrate and one of the film.", "interface_dipole_eV": "How far joining raises the film's levels against the substrate's, from where a common vacuum level puts them.", "standard_errors": "Rough allowances for tied endings, a field in a slab, charge in r²SCAN's bands or a semimetal's gap on the k-mesh. They aren't statistical, and leave out the method's own error."}, "search": ["the learned potential PET-MAD, with D3's dispersion, relaxed 32 placings of 2 pairs of endings, and has a work of separation of 0.48 J/m² for this one", "Sb₂TeSe₂ ends, before relaxing and in one cell of its face, in Te, Sb at 1.8 Å", "Gd₂O₃ ends, before relaxing and in one cell of its face, in Gd₃O₃, GdO₃ at 0.4 Å, GdO₃ at 1.9 Å, Gd₃O₂ at 2.2 Å", "the potential has no spin, and was given Y in place of Gd"], "other_endings": ["in the same DFT with Gd₂O₃ ending in GdO₃, Gd₃O₂ at 0.4 Å, O at 0.6 Å, Gd₃O₃ at 2.1 Å, which ranks 0.00 J/m² behind: valence offset −1.64 eV, conduction offset +3.42 eV, dipole −0.67 eV and work of separation 0.45 J/m², with a bare ionisation energy of 5.93 eV for Gd₂O₃ and O–Te nearest across (its joined cell's furthest atom, of Te, moved 0.73 Å; less sure, for a field in a slab and an unsettled relaxation)", "another pair of endings ties with the first, in this ranking or in the potential's alone, so its values could have come first"], "bonding": "shortest distance across 2.60 Å (O–Te, the film's atom first); contacts within 1.17 times their covalent radii and 0.7 Å of both atoms' shortest: Gd–Te 5.6 per nm² at 3.15–3.76 Å", "structure": {"cell_A": [[-2.057, 10.687, 0.0], [-14.397, -3.562, 0.0], [0.0, 0.0, 60.48]], "symbols": "Se Sb Se Sb Te Se Sb Se Sb Te Se Sb Se Sb Te Se Sb Se Sb Te Se Sb Se Sb Te Se Sb Se Sb Te Se Sb Se Sb Te Se Sb Se Sb Te Se Sb Se Sb Te Se Sb Se Sb Te Se Sb Se Sb Te Se Sb Se Sb Te Se Sb Se Sb Te Se Sb Se Sb Te Se Sb Se Sb Te Se Sb Se Sb Te Se Sb Se Sb Te Se Sb Se Sb Te Se Sb Se Sb Te Se Sb Se Sb Te Se Sb Se Sb Te Se Sb Se Sb Te Se Sb Se Sb Te Se Sb Se Sb Te Se Sb Se Sb Te Se Sb Se Sb Te Se Sb Se Sb Te Se Sb Se Sb Te Se Sb Se Sb Te Se Sb Se Sb Te Se Sb Se Sb Te Se Sb Se Sb Te Se Sb Se Sb Te O Gd O O Gd Gd O O Gd O Gd O O O Gd Gd O O O Gd O Gd O O Gd Gd O O Gd O Gd O O O Gd Gd O O O Gd O Gd O O Gd Gd O O Gd O Gd O O O Gd Gd O O O Gd O Gd O O Gd Gd O O Gd O Gd O O O Gd Gd O O O Gd O Gd O O Gd Gd O O Gd O Gd O O O Gd Gd O O O Gd O Gd O O Gd Gd O O Gd O Gd O O O Gd Gd O O O Gd O Gd O O Gd Gd O O Gd O Gd O O O Gd Gd O O O Gd O Gd O O Gd Gd O O Gd O Gd O O O Gd Gd O O O Gd O Gd O O Gd Gd O O Gd O Gd O O O Gd Gd O O O Gd O Gd O O Gd Gd O O Gd O Gd O O O Gd Gd O O O Gd", "substrate_atoms": 165, "positions_from_the_learned_potential_A": [[-12.34, 2.37, 6.84], [-10.28, 3.56, 8.34], [-10.28, 1.19, 10.17], [-12.34, 2.37, 12.02], [-12.34, 0.0, 13.79], [-10.28, 1.19, 16.78], [-12.34, 2.37, 18.28], [-12.34, 0.0, 20.09], [-10.28, 1.19, 21.94], [-12.34, 2.37, 23.71], [-12.34, 0.0, 26.69], [-10.28, 1.19, 28.2], [-12.36, 2.4, 29.98], [-8.21, 0.05, 31.96], [-10.3, 1.21, 33.73], [-14.39, 5.94, 6.84], [-12.34, 7.12, 8.34], [-12.33, 4.75, 10.17], [-14.4, 5.94, 12.02], [-14.4, 3.56, 13.79], [-12.34, 4.75, 16.78], [-14.4, 5.94, 18.28], [-14.4, 3.56, 20.09], [-12.34, 4.75, 21.94], [-14.4, 5.94, 23.71], [-14.4, 3.56, 26.69], [-12.34, 4.75, 28.2], [-14.34, 5.93, 29.99], [-10.35, 3.53, 31.9], [-12.37, 4.77, 33.66], [-8.22, 2.37, 6.84], [-6.17, 3.56, 8.34], [-6.16, 1.19, 10.17], [-8.23, 2.37, 12.02], [-8.23, 0.0, 13.79], [-6.17, 1.19, 16.78], [-8.23, 2.37, 18.28], [-8.23, 0.0, 20.09], [-6.17, 1.19, 21.94], [-8.23, 2.37, 23.71], [-8.23, 0.0, 26.69], [-6.17, 1.19, 28.2], [-8.24, 2.36, 30.01], [-4.2, -0.02, 31.95], [-6.17, 1.25, 33.72], [-10.28, 5.94, 6.84], [-8.22, 7.12, 8.34], [-8.22, 4.75, 10.17], [-10.28, 5.94, 12.02], [-10.28, 3.56, 13.79], [-8.23, 4.75, 16.78], [-10.28, 5.94, 18.28], [-10.28, 3.56, 20.09], [-8.23, 4.75, 21.94], [-10.28, 5.94, 23.71], [-10.28, 3.56, 26.69], [-8.23, 4.75, 28.2], [-10.25, 5.93, 30.01], [-6.15, 3.45, 31.81], [-8.22, 4.74, 33.51], [-10.28, -1.19, 6.84], [-8.22, -0.0, 8.34], [-10.28, 8.31, 10.17], [-10.28, -1.19, 12.02], [-12.34, 7.12, 13.79], [-10.28, 8.31, 16.78], [-10.28, -1.19, 18.28], [-12.34, 7.12, 20.09], [-10.28, 8.31, 21.94], [-10.28, -1.19, 23.71], [-12.34, 7.12, 26.69], [-10.28, 8.31, 28.2], [-10.3, -1.18, 30.06], [-8.18, 7.14, 31.87], [-10.29, 8.3, 33.62], [-4.11, 2.37, 6.84], [-2.05, 3.56, 8.34], [-2.05, 1.19, 10.17], [-4.11, 2.37, 12.02], [-4.11, 0.0, 13.79], [-2.06, 1.19, 16.78], [-4.11, 2.37, 18.28], [-4.11, 0.0, 20.09], [-2.06, 1.19, 21.94], [-4.11, 2.37, 23.71], [-4.11, 0.0, 26.69], [-2.06, 1.19, 28.2], [-4.1, 2.35, 30.02], [-2.19, 10.64, 31.82], [-2.01, 1.19, 33.61], [-6.17, 5.94, 6.84], [-4.11, 7.12, 8.34], [-4.11, 4.75, 10.17], [-6.17, 5.94, 12.02], [-6.17, 3.56, 13.79], [-4.11, 4.75, 16.78], [-6.17, 5.94, 18.28], [-6.17, 3.56, 20.09], [-4.11, 4.75, 21.94], [-6.17, 5.94, 23.71], [-6.17, 3.56, 26.69], [-4.11, 4.75, 28.2], [-6.19, 5.97, 29.99], [-1.95, 3.55, 31.83], [-4.1, 4.69, 33.57], [-6.17, -1.19, 6.84], [-4.11, -0.0, 8.34], [-6.16, 8.31, 10.17], [-6.17, -1.19, 12.02], [-8.23, 7.12, 13.79], [-6.17, 8.31, 16.78], [-6.17, -1.19, 18.28], [-8.23, 7.12, 20.09], [-6.17, 8.31, 21.94], [-6.17, -1.19, 23.71], [-8.23, 7.12, 26.69], [-6.17, 8.31, 28.2], [-6.17, -1.15, 30.06], [-4.09, 7.16, 31.97], [-6.18, 8.31, 33.74], [-14.39, -1.19, 6.84], [-12.34, -0.0, 8.34], [-12.33, -2.37, 10.17], [-14.4, -1.19, 12.02], [-14.4, -3.56, 13.79], [-12.34, -2.37, 16.78], [-14.4, -1.19, 18.28], [-14.4, -3.56, 20.09], [-12.34, -2.37, 21.94], [-14.4, -1.19, 23.71], [-14.4, -3.56, 26.69], [-12.34, -2.37, 28.2], [-14.4, -1.21, 30.04], [-12.34, 7.06, 31.77], [-12.34, -2.38, 33.41], [-2.05, 5.94, 6.84], [-14.39, 3.56, 8.34], [-14.39, 1.19, 10.17], [-2.06, 5.94, 12.02], [-2.06, 3.56, 13.79], [-14.4, 1.19, 16.78], [-2.06, 5.94, 18.28], [-2.06, 3.56, 20.09], [-14.4, 1.19, 21.94], [-2.06, 5.94, 23.71], [-2.06, 3.56, 26.69], [-14.4, 1.19, 28.2], [-2.09, 5.93, 30.02], [-12.25, 0.08, 31.88], [-14.4, 1.19, 33.69], [-4.11, 9.5, 6.84], [-16.45, 7.12, 8.34], [-2.05, 8.31, 10.17], [-4.11, 9.5, 12.02], [-4.11, 7.12, 13.79], [-2.06, 8.31, 16.78], [-4.11, 9.5, 18.28], [-4.11, 7.12, 20.09], [-2.06, 8.31, 21.94], [-4.11, 9.5, 23.71], [-4.11, 7.12, 26.69], [-2.06, 8.31, 28.2], [-4.13, 9.49, 30.02], [-14.43, 3.58, 31.99], [-2.07, 8.33, 33.73], [-4.41, 0.86, 53.64], [-14.12, -0.2, 53.43], [-0.97, 1.57, 53.56], [-1.93, 7.65, 53.45], [-3.02, 2.5, 53.26], [-4.04, 7.91, 53.25], [-6.21, 8.33, 53.34], [-13.15, 7.15, 53.09], [-6.31, 1.74, 53.1], [-1.53, 4.33, 53.01], [-4.08, -0.52, 51.95], [-3.98, 6.39, 51.76], [-13.5, -1.17, 51.63], [-3.98, 9.36, 51.68], [-0.73, 0.68, 51.54], [-7.9, -1.06, 51.66], [-15.37, 6.58, 51.41], [-2.88, 1.45, 51.33], [-6.08, 0.29, 51.42], [-11.67, -2.44, 51.32], [-9.65, 8.03, 50.02], [-4.28, 7.85, 49.91], [-6.32, 8.92, 49.96], [-4.86, 3.24, 49.73], [-6.6, 1.69, 49.67], [-13.8, -0.08, 49.66], [-2.16, 7.27, 49.64], [-0.71, 1.6, 49.4], [-2.75, 2.66, 49.42], [-11.74, -1.04, 49.34], [-7.69, -1.36, 48.07], [-15.34, 6.67, 48.0], [-4.15, 9.01, 48.0], [-6.07, 0.38, 47.92], [-4.23, -0.88, 47.84], [-11.46, -2.65, 47.82], [-3.08, 1.13, 47.76], [-7.91, 8.08, 47.68], [-3.06, 4.12, 47.64], [-0.94, 0.29, 47.59], [-5.47, 6.13, 46.25], [-15.05, 5.19, 46.17], [-8.26, -0.31, 46.15], [-0.81, 1.98, 46.05], [-4.04, 7.93, 45.93], [-3.01, 2.58, 45.93], [-5.2, 3.19, 45.82], [-5.99, 9.04, 45.71], [-7.43, 7.11, 45.69], [-2.61, 9.73, 45.61], [-11.25, -2.24, 44.28], [-2.96, 1.04, 44.22], [-6.34, 0.65, 44.18], [-2.94, 4.04, 44.11], [-7.96, -1.08, 44.02], [-0.73, 0.69, 44.04], [-8.18, 8.35, 43.95], [-3.93, 6.85, 43.86], [-13.3, -1.5, 43.87], [-4.5, -0.6, 43.79], [-2.47, 9.78, 42.46], [-3.25, 2.52, 42.39], [-13.52, 7.16, 42.38], [-5.91, 8.6, 42.2], [-13.81, -0.09, 42.13], [-6.61, 1.69, 42.13], [-1.13, 1.91, 42.06], [-7.93, -0.21, 41.88], [-3.8, 7.99, 41.88], [-4.58, 0.74, 41.8], [-0.5, 0.4, 40.52], [-8.16, 8.46, 40.47], [-3.09, 3.69, 40.48], [-13.25, -1.4, 40.38], [-11.44, -2.66, 40.31], [-4.26, -0.88, 40.27], [-4.13, 6.46, 40.22], [-15.12, 6.29, 40.11], [-4.1, 9.46, 40.12], [-8.16, -1.49, 40.07], [-4.43, 0.8, 38.72], [-14.0, -0.13, 38.65], [-1.07, 1.54, 38.72], [-1.86, 7.32, 38.5], [-3.01, 2.6, 38.39], [-4.08, 7.94, 38.31], [-6.25, 8.57, 38.31], [-13.16, 7.26, 38.23], [-6.42, 1.76, 38.06], [-1.56, 4.41, 38.04], [-3.98, -0.34, 36.87], [-3.92, 6.28, 36.77], [-13.5, -1.18, 36.82], [-3.93, 9.58, 36.91], [-0.74, 0.73, 36.69], [-7.93, -1.08, 36.71], [-15.3, 6.72, 36.54], [-2.87, 1.55, 36.47], [-6.11, 0.04, 36.44], [-11.77, -2.3, 36.51], [-12.63, 4.42, 53.64], [-7.95, 6.93, 53.43], [-9.19, 5.13, 53.56], [-8.1, 0.52, 53.45], [-11.25, 6.06, 53.26], [-10.21, 0.78, 53.25], [-12.38, 1.21, 53.34], [-4.93, 3.59, 53.09], [-14.54, 5.31, 53.1], [-9.76, 7.89, 53.01], [-12.3, 3.04, 51.95], [-10.15, -0.74, 51.76], [-7.33, 5.96, 51.63], [-10.15, 2.24, 51.68], [-8.96, 4.24, 51.54], [-1.73, 6.07, 51.66], [-7.14, 3.01, 51.41], [-11.11, 5.02, 51.33], [-14.31, 3.85, 51.42], [-5.5, 4.69, 51.32], [-1.42, 4.47, 50.02], [-10.45, 0.72, 49.91], [-12.49, 1.79, 49.96], [-13.09, 6.8, 49.73], [-14.82, 5.25, 49.67], [-7.63, 7.04, 49.66], [-8.33, 0.14, 49.64], [-8.93, 5.16, 49.4], [-10.97, 6.22, 49.42], [-5.57, 6.09, 49.34], [-1.52, 5.77, 48.07], [-7.11, 3.11, 48.0], [-10.32, 1.88, 48.0], [-14.3, 3.94, 47.92], [-12.46, 2.69, 47.84], [-5.29, 4.48, 47.82], [-11.31, 4.69, 47.76], [-14.08, 0.96, 47.68], [-11.29, 7.69, 47.64], [-9.17, 3.85, 47.59], [-11.64, -1.0, 46.25], [-6.82, 1.62, 46.17], [-2.09, 6.82, 46.15], [-9.04, 5.54, 46.05], [-10.21, 0.8, 45.93], [-11.24, 6.15, 45.93], [-13.43, 6.75, 45.82], [-12.16, 1.92, 45.71], [-13.6, -0.02, 45.69], [-8.78, 2.6, 45.61], [-5.08, 4.88, 44.28], [-11.19, 4.61, 44.22], [-14.57, 4.21, 44.18], [-11.17, 7.6, 44.11], [-1.79, 6.05, 44.02], [-8.96, 4.25, 44.04], [-14.35, 1.23, 43.95], [-10.1, -0.28, 43.86], [-7.13, 5.62, 43.87], [-12.73, 2.97, 43.79], [-8.64, 2.65, 42.46], [-11.48, 6.09, 42.39], [-5.29, 3.6, 42.38], [-12.08, 1.48, 42.2], [-7.64, 7.04, 42.13], [-14.84, 5.26, 42.13], [-9.36, 5.48, 42.06], [-1.76, 6.92, 41.88], [-9.97, 0.87, 41.88], [-12.81, 4.3, 41.8], [-8.72, 3.96, 40.52], [-14.34, 1.33, 40.46], [-11.32, 7.26, 40.48], [-7.07, 5.72, 40.4], [-5.27, 4.47, 40.31], [-12.49, 2.69, 40.27], [-10.3, -0.66, 40.22], [-6.89, 2.73, 40.1], [-10.27, 2.34, 40.12], [-2.0, 5.64, 40.06], [-12.63, 4.38, 38.73], [-7.82, 6.99, 38.66], [-9.27, 5.11, 38.72], [-8.04, 0.19, 38.51], [-11.22, 6.16, 38.4], [-10.25, 0.82, 38.32], [-12.42, 1.44, 38.31], [-4.95, 3.7, 38.23], [-14.64, 5.32, 38.06], [-9.78, 7.96, 38.06], [-12.19, 3.25, 36.88], [-10.1, -0.83, 36.74], [-7.29, 5.93, 36.83], [-10.09, 2.45, 36.91], [-8.95, 4.29, 36.69], [-1.74, 6.07, 36.68], [-7.05, 3.13, 36.51], [-11.03, 5.12, 36.46], [-14.31, 3.64, 36.47], [-5.57, 4.81, 36.48]], "relaxed_positions_A": [[-12.34, 2.37, 6.84], [-10.28, 3.56, 8.34], [-10.28, 1.19, 10.17], [-12.34, 2.37, 12.02], [-12.34, 0.0, 13.79], [-10.28, 1.19, 16.78], [-12.34, 2.37, 18.28], [-12.34, 0.0, 20.09], [-10.28, 1.19, 21.94], [-12.34, 2.37, 23.71], [-12.34, 0.0, 26.69], [-10.28, 1.19, 28.2], [-12.35, 2.4, 30.0], [-8.18, 0.05, 32.03], [-10.3, 1.21, 33.76], [-14.39, 5.94, 6.84], [-12.34, 7.12, 8.34], [-12.33, 4.75, 10.17], [-14.4, 5.94, 12.02], [-14.4, 3.56, 13.79], [-12.34, 4.75, 16.78], [-14.4, 5.94, 18.28], [-14.4, 3.56, 20.09], [-12.34, 4.75, 21.94], [-14.4, 5.94, 23.71], [-14.4, 3.56, 26.69], [-12.34, 4.75, 28.2], [-14.36, 5.93, 30.01], [-10.33, 3.54, 31.89], [-12.35, 4.79, 33.7], [-8.22, 2.37, 6.84], [-6.17, 3.56, 8.34], [-6.16, 1.19, 10.17], [-8.23, 2.37, 12.02], [-8.23, 0.0, 13.79], [-6.17, 1.19, 16.78], [-8.23, 2.37, 18.28], [-8.23, 0.0, 20.09], [-6.17, 1.19, 21.94], [-8.23, 2.37, 23.71], [-8.23, 0.0, 26.69], [-6.17, 1.19, 28.2], [-8.24, 2.37, 30.05], [-4.24, 0.01, 32.02], [-6.18, 1.23, 33.95], [-10.28, 5.94, 6.84], [-8.22, 7.12, 8.34], [-8.22, 4.75, 10.17], [-10.28, 5.94, 12.02], [-10.28, 3.56, 13.79], [-8.23, 4.75, 16.78], [-10.28, 5.94, 18.28], [-10.28, 3.56, 20.09], [-8.23, 4.75, 21.94], [-10.28, 5.94, 23.71], [-10.28, 3.56, 26.69], [-8.23, 4.75, 28.2], [-10.25, 5.93, 30.04], [-6.15, 3.39, 31.86], [-8.2, 4.75, 33.51], [-10.28, -1.19, 6.84], [-8.22, -0.0, 8.34], [-10.28, 8.31, 10.17], [-10.28, -1.19, 12.02], [-12.34, 7.12, 13.79], [-10.28, 8.31, 16.78], [-10.28, -1.19, 18.28], [-12.34, 7.12, 20.09], [-10.28, 8.31, 21.94], [-10.28, -1.19, 23.71], [-12.34, 7.12, 26.69], [-10.28, 8.31, 28.2], [-10.26, -1.17, 30.09], [-8.18, 7.13, 31.77], [-10.3, 8.25, 33.61], [-4.11, 2.37, 6.84], [-2.05, 3.56, 8.34], [-2.05, 1.19, 10.17], [-4.11, 2.37, 12.02], [-4.11, 0.0, 13.79], [-2.06, 1.19, 16.78], [-4.11, 2.37, 18.28], [-4.11, 0.0, 20.09], [-2.06, 1.19, 21.94], [-4.11, 2.37, 23.71], [-4.11, 0.0, 26.69], [-2.06, 1.19, 28.2], [-4.08, 2.36, 30.03], [-2.2, 10.65, 31.76], [-2.05, 1.22, 33.59], [-6.17, 5.94, 6.84], [-4.11, 7.12, 8.34], [-4.11, 4.75, 10.17], [-6.17, 5.94, 12.02], [-6.17, 3.56, 13.79], [-4.11, 4.75, 16.78], [-6.17, 5.94, 18.28], [-6.17, 3.56, 20.09], [-4.11, 4.75, 21.94], [-6.17, 5.94, 23.71], [-6.17, 3.56, 26.69], [-4.11, 4.75, 28.2], [-6.18, 5.97, 30.01], [-1.97, 3.56, 31.73], [-4.06, 4.69, 33.54], [-6.17, -1.19, 6.84], [-4.11, -0.0, 8.34], [-6.16, 8.31, 10.17], [-6.17, -1.19, 12.02], [-8.23, 7.12, 13.79], [-6.17, 8.31, 16.78], [-6.17, -1.19, 18.28], [-8.23, 7.12, 20.09], [-6.17, 8.31, 21.94], [-6.17, -1.19, 23.71], [-8.23, 7.12, 26.69], [-6.17, 8.31, 28.2], [-6.18, -1.16, 30.07], [-4.07, 7.16, 31.94], [-6.18, 8.28, 33.72], [-14.39, -1.19, 6.84], [-12.34, -0.0, 8.34], [-12.33, -2.37, 10.17], [-14.4, -1.19, 12.02], [-14.4, -3.56, 13.79], [-12.34, -2.37, 16.78], [-14.4, -1.19, 18.28], [-14.4, -3.56, 20.09], [-12.34, -2.37, 21.94], [-14.4, -1.19, 23.71], [-14.4, -3.56, 26.69], [-12.34, -2.37, 28.2], [-14.38, -1.2, 30.04], [-12.37, 7.09, 31.73], [-12.39, -2.38, 33.4], [-2.05, 5.94, 6.84], [-14.39, 3.56, 8.34], [-14.39, 1.19, 10.17], [-2.06, 5.94, 12.02], [-2.06, 3.56, 13.79], [-14.4, 1.19, 16.78], [-2.06, 5.94, 18.28], [-2.06, 3.56, 20.09], [-14.4, 1.19, 21.94], [-2.06, 5.94, 23.71], [-2.06, 3.56, 26.69], [-14.4, 1.19, 28.2], [-2.08, 5.93, 30.03], [-12.25, 0.07, 31.84], [-14.39, 1.17, 33.68], [-4.11, 9.5, 6.84], [-16.45, 7.12, 8.34], [-2.05, 8.31, 10.17], [-4.11, 9.5, 12.02], [-4.11, 7.12, 13.79], [-2.06, 8.31, 16.78], [-4.11, 9.5, 18.28], [-4.11, 7.12, 20.09], [-2.06, 8.31, 21.94], [-4.11, 9.5, 23.71], [-4.11, 7.12, 26.69], [-2.06, 8.31, 28.2], [-4.16, 9.5, 30.04], [-14.41, 3.6, 32.03], [-2.07, 8.36, 33.75], [-4.42, 0.84, 53.75], [-14.13, -0.22, 53.54], [-0.98, 1.55, 53.67], [-1.94, 7.63, 53.57], [-3.03, 2.48, 53.37], [-4.05, 7.89, 53.36], [-6.22, 8.31, 53.45], [-13.16, 7.13, 53.21], [-6.32, 1.72, 53.21], [-1.54, 4.31, 53.13], [-4.09, -0.54, 52.06], [-3.99, 6.37, 51.87], [-13.52, -1.19, 51.75], [-3.99, 9.34, 51.79], [-0.74, 0.66, 51.65], [-7.92, -1.08, 51.77], [-15.38, 6.56, 51.52], [-2.9, 1.43, 51.44], [-6.09, 0.27, 51.53], [-11.68, -2.46, 51.43], [-9.66, 8.01, 50.13], [-4.3, 7.83, 50.02], [-6.33, 8.9, 50.07], [-4.88, 3.22, 49.84], [-6.61, 1.67, 49.78], [-13.81, -0.1, 49.77], [-2.17, 7.25, 49.76], [-0.72, 1.58, 49.52], [-2.76, 2.64, 49.53], [-11.75, -1.06, 49.45], [-7.7, -1.38, 48.19], [-15.35, 6.65, 48.11], [-4.16, 8.99, 48.11], [-6.08, 0.36, 48.03], [-4.25, -0.9, 47.95], [-11.47, -2.67, 47.94], [-3.09, 1.11, 47.87], [-7.92, 8.06, 47.79], [-3.07, 4.1, 47.75], [-0.96, 0.27, 47.7], [-5.48, 6.11, 46.36], [-15.06, 5.17, 46.28], [-8.27, -0.33, 46.26], [-0.83, 1.96, 46.16], [-4.05, 7.91, 46.04], [-3.02, 2.56, 46.04], [-5.22, 3.17, 45.93], [-6.01, 9.02, 45.82], [-7.44, 7.09, 45.8], [-2.62, 9.71, 45.72], [-11.26, -2.26, 44.39], [-2.97, 1.02, 44.33], [-6.35, 0.63, 44.29], [-2.95, 4.02, 44.22], [-7.97, -1.1, 44.13], [-0.74, 0.67, 44.15], [-8.19, 8.33, 44.06], [-3.94, 6.83, 43.97], [-13.32, -1.52, 43.98], [-4.51, -0.62, 43.9], [-2.48, 9.76, 42.57], [-3.26, 2.5, 42.5], [-13.53, 7.14, 42.49], [-5.92, 8.58, 42.32], [-13.82, -0.11, 42.24], [-6.62, 1.67, 42.24], [-1.15, 1.89, 42.17], [-7.94, -0.23, 41.99], [-3.81, 7.97, 41.99], [-4.59, 0.72, 41.91], [-0.52, 0.38, 40.59], [-8.15, 8.44, 40.52], [-3.09, 3.66, 40.53], [-13.28, -1.42, 40.45], [-11.45, -2.69, 40.38], [-4.28, -0.88, 40.34], [-4.14, 6.46, 40.28], [-15.13, 6.26, 40.17], [-4.12, 9.44, 40.17], [-8.16, -1.51, 40.13], [-4.46, 0.79, 38.72], [-13.99, -0.16, 38.71], [-1.05, 1.5, 38.71], [-1.85, 7.27, 38.52], [-3.01, 2.59, 38.43], [-4.08, 7.92, 38.35], [-6.27, 8.57, 38.32], [-13.19, 7.25, 38.27], [-6.44, 1.78, 38.09], [-1.56, 4.38, 38.08], [-3.98, -0.35, 36.86], [-3.92, 6.29, 36.76], [-13.45, -1.18, 36.81], [-3.92, 9.57, 36.91], [-0.73, 0.74, 36.65], [-7.92, -1.12, 36.7], [-15.29, 6.69, 36.48], [-2.89, 1.57, 36.45], [-6.12, 0.1, 36.29], [-11.72, -2.33, 36.48], [-12.65, 4.4, 53.75], [-7.96, 6.91, 53.54], [-9.21, 5.11, 53.67], [-8.11, 0.5, 53.57], [-11.26, 6.04, 53.37], [-10.22, 0.76, 53.36], [-12.39, 1.19, 53.45], [-4.94, 3.57, 53.21], [-14.55, 5.29, 53.21], [-9.77, 7.87, 53.13], [-12.32, 3.02, 52.06], [-10.16, -0.76, 51.87], [-7.35, 5.94, 51.75], [-10.16, 2.22, 51.79], [-8.97, 4.22, 51.65], [-1.75, 6.05, 51.77], [-7.16, 2.99, 51.52], [-11.12, 5.0, 51.44], [-14.32, 3.83, 51.53], [-5.51, 4.67, 51.43], [-1.44, 4.45, 50.13], [-10.47, 0.7, 50.02], [-12.5, 1.77, 50.07], [-13.1, 6.78, 49.84], [-14.84, 5.23, 49.78], [-7.64, 7.02, 49.77], [-8.34, 0.12, 49.76], [-8.94, 5.14, 49.52], [-10.99, 6.2, 49.53], [-5.58, 6.07, 49.45], [-1.53, 5.75, 48.19], [-7.13, 3.09, 48.11], [-10.33, 1.86, 48.11], [-14.31, 3.92, 48.03], [-12.47, 2.67, 47.95], [-5.3, 4.46, 47.94], [-11.32, 4.67, 47.87], [-14.09, 0.94, 47.79], [-11.3, 7.67, 47.75], [-9.18, 3.83, 47.7], [-11.65, -1.02, 46.36], [-6.84, 1.6, 46.28], [-2.1, 6.8, 46.26], [-9.05, 5.52, 46.16], [-10.22, 0.78, 46.04], [-11.25, 6.13, 46.04], [-13.44, 6.73, 45.93], [-12.18, 1.9, 45.82], [-13.61, -0.04, 45.8], [-8.8, 2.58, 45.72], [-5.09, 4.86, 44.39], [-11.2, 4.59, 44.33], [-14.58, 4.19, 44.29], [-11.18, 7.58, 44.22], [-1.8, 6.03, 44.13], [-8.97, 4.23, 44.15], [-14.36, 1.21, 44.06], [-10.11, -0.3, 43.97], [-7.15, 5.6, 43.98], [-12.74, 2.95, 43.9], [-8.65, 2.63, 42.57], [-11.49, 6.07, 42.5], [-5.3, 3.58, 42.49], [-12.09, 1.46, 42.32], [-7.65, 7.02, 42.24], [-14.85, 5.24, 42.24], [-9.37, 5.46, 42.17], [-1.77, 6.9, 41.99], [-9.98, 0.85, 41.99], [-12.82, 4.28, 41.91], [-8.74, 3.95, 40.6], [-14.32, 1.32, 40.52], [-11.31, 7.22, 40.54], [-7.11, 5.7, 40.46], [-5.28, 4.45, 40.37], [-12.5, 2.68, 40.34], [-10.31, -0.67, 40.28], [-6.91, 2.7, 40.16], [-10.28, 2.31, 40.17], [-2.0, 5.63, 40.12], [-12.66, 4.35, 38.74], [-7.81, 6.96, 38.71], [-9.27, 5.06, 38.72], [-7.99, 0.14, 38.52], [-11.23, 6.14, 38.44], [-10.25, 0.79, 38.36], [-12.42, 1.44, 38.33], [-4.99, 3.71, 38.25], [-14.66, 5.32, 38.08], [-9.78, 7.93, 38.1], [-12.22, 3.21, 36.88], [-10.07, -0.83, 36.74], [-7.27, 5.93, 36.82], [-10.07, 2.42, 36.91], [-8.96, 4.29, 36.66], [-1.75, 6.02, 36.68], [-7.04, 3.09, 36.43], [-11.06, 5.12, 36.45], [-14.34, 3.65, 36.43], [-5.55, 4.79, 36.44]], "largest_force_eV_per_A": 0.075}, "notes_on_the_results": {"warnings": ["The slab of Sb₂TeSe₂ carries a field, by which its levels are put 0.78 eV lower at the interface than in its middle. The values are less sure for that.", "In the slab of Sb₂TeSe₂, the elements' potentials have shifted from the bulk's by amounts that differ by 0.33 eV, and their mean places its edges.", "Spin–orbit coupling may close or invert Sb₂TeSe₂'s gap, so its edges may be out by a few tenths of an eV.", "The comparison with measurements had no search of the whole zone, and took every spin–orbit shift from r²SCAN, so it doesn't test how the edges of Sb₂TeSe₂ are found here."], "why_null": "Values of bare_ionisation_energy_eV and bare_electron_affinity_eV that aren't known to be sound are left out."}, "run_times": ["structure search with the learned potential PET-MAD and D3 (365 atoms): 951 s on 16 vCPUs (AMD EPYC).", "r²SCAN+rVV10 potentials and edges of a bulk crystal in our DFT code (5 atoms): 6 s on 16 vCPUs (AMD EPYC).", "HSE06 band edges of a bulk crystal in our DFT code (5 atoms): 21 s on 16 vCPUs (Intel Xeon).", "r²SCAN+rVV10 potentials and edges of a bulk crystal in our DFT code (40 atoms): 15 s on 16 vCPUs (AMD EPYC).", "HSE06 band edges of a bulk crystal in our DFT code (40 atoms): 206 s on 60 vCPUs (AMD EPYC).", "r²SCAN+rVV10 relaxation of a slab in our DFT code, 5 runs (365 atoms): 5,834 to 11,085 s each on 60 vCPUs (AMD EPYC, Intel Xeon).", "r²SCAN+rVV10 single point of a slab in our DFT code, 2 runs (365 atoms): 1,655 to 4,502 s each on 60 vCPUs (AMD EPYC, Intel Xeon).", "r²SCAN+rVV10 relaxation of a slab in our DFT code (165 atoms): 388 s on 16 vCPUs (AMD EPYC).", "r²SCAN+rVV10 single point of a slab in our DFT code (165 atoms): 236 s on 16 vCPUs (AMD EPYC).", "r²SCAN+rVV10 relaxation of a slab in our DFT code, 2 runs (200 atoms): 1,308 to 1,894 s each on 16 vCPUs (AMD EPYC).", "r²SCAN+rVV10 single point of a slab in our DFT code, 2 runs (200 atoms): 440 to 875 s each on 16 vCPUs (AMD EPYC, Intel Xeon).", "HSE06 band edges of Sb₂TeSe₂, at listed points and over the zone, in our DFT code (5 atoms): 22 s on 16 vCPUs (Intel Xeon).", "HSE06 band edges of Sb₂TeSe₂ over the zone, without and with spin–orbit coupling, each started from r²SCAN, in our DFT code (5 atoms): 251 s on 16 vCPUs (Intel Xeon).", "HSE06 band edges of Gd₂O₃, at listed points and over the zone, in our DFT code (40 atoms): 57 s on 16 vCPUs (Intel Xeon)."]}